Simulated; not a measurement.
{"material": "Pm-3m ZrIr₃(110) on P2₁3 RuSi(110)", "family": "metals on semiconductors and insulators", "design": {"substrate": "RuSi", "film": "ZrIr3", "fit": 1}, "method": "One abrupt interface between two stoichiometric slabs in vacuum, at 0 K, with the film strained to the substrate. Indices are on the axes of each space group's standard setting. Each crystal was relaxed beforehand in r²SCAN+rVV10 in VASP. The learned potential PET-MAD ranked its faces and endings, and with D3 chose the arrangement, and but for magnetic metals and some other magnets set the film's thinning and inner displacements and each slab's far face, which DFT holds as they are. r²SCAN+rVV10 in our DFT code (PAW, 480 eV, dipole correction) relaxed up to 6 Å on each side of the interface, and the same atoms of each slab alone, for up to three pairs of endings. The values are those of the pair with the highest work of separation less the cost of its two cuts, which is the potential's less what the bare slabs gain in DFT. Band edges are those of the unstrained bulk crystals in HSE06, plus any spin–orbit shift from r²SCAN in VASP, lined up by the atoms' potentials in each slab's middle, and followed to the interface along any field there.", "check_against_measurements": {"summary": "The barriers were compared with published measurements on 249 pairs, whatever face was measured and with a pair's two barriers related by its measured gap, and were 0.45 eV off for electrons and 0.53 for holes (root mean square), with the largest misses on wide gaps. Their differences between two substrates under one metal beat predicting none, though for electrons only narrowly without the gaps of over 5 eV, but those between two metals on one substrate didn't: they were 0.44 eV off against 0.38, though 70% of those measured at 0.2 eV or more had the right sign. The works were compared with those of 62 pairs, mostly from liquid drops on ceramics or glass and then raised by 28% (the median by which the solid metals' calculated surface energies exceed their liquids' measured surface tensions), and were 0.76 J/m² too high on average, most of all on nitrides, SiC and diamond, and their differences were worse than predicting none (1.04 against 0.54 J/m²). The dipole is unchecked. Where two metals' barriers were calculated to differ by 0.65 eV or more, the measured difference was typically a third of that, so a ranking of metals is the calculation's, and may not hold in real contacts. The 25 electron barriers that were calculated at 0.6 eV or less, with 1.5 eV or more for holes, were 0.5 eV too low on average. About a fifth of the library was added after this comparison: most of its magnets, ordered alloys and semimetals, every crystal of over 24 atoms, and those with Pr, Nd or a noble gas. Eleven electron barriers with those metals, seven of them Cr's, were then 0.77 eV off, or 0.43 without Cr on BN, which was 2.2 eV too low. Three more were stopped unfinished.", "properties": {"electron barrier": {"bar": "missed, with an error in a change of substrate of 0.63 eV, against a bar of 0.40 and 1.31 for predicting no change", "least_change_taken_as_resolved": "0.65 eV"}, "hole barrier": {"bar": "missed, with an error in a change of substrate of 0.80 eV, against a bar of 0.40 and 1.71 for predicting no change", "least_change_taken_as_resolved": "0.8 eV"}}, "failed": {"a barrier's change between two metals on one substrate": "an error of 0.44 eV, against a bar of 0.40 and 0.38 for predicting no change", "work of separation": "an error in a change of 1.04 J/m², against a bar of 0.45 and 0.54 for predicting no change"}}, "known_limit": "Against measurements of liquid metals on crystals with a gap, this method's works of separation did worse than predicting no change. They are those of ideal, clean faces, and can be many times the measured ones, above all on diamond, SiC and nitrides.", "warnings": ["Nothing tests how far the two crystals would react in time, or whether this interface could be grown. Other faces, endings or oxygen contents can give very different values."], "caution": "Some of these results are doubtful; see the notes after them.", "substrate": {"formula": "RuSi", "space_group": "P2_13", "lattice_lengths_A": [4.701, 4.701, 4.701], "face": "(110)", "cells_in_the_ending": 1, "outer_planes_before_relaxing": "Si, RuSi at 0.6 Å, Ru₂ at 1.4 Å, RuSi at 2.2 Å", "on_the_relaxed_bare_face": "each element's outermost atom lies at a depth of 0.0 Å for Si and 0.5 Å for Ru", "hse06_gap_eV": 0.7, "r2scan_rvv10_gap_without_spin_orbit_coupling_eV": 0.3, "spin_orbit_coupling_included": true, "bare_ionisation_energy_eV": 5.49, "bare_electron_affinity_eV": 4.8}, "film": {"formula": "ZrIr3", "space_group": "Pm-3m", "lattice_lengths_A": [3.943, 3.943, 3.943], "face": "(110)", "cells_in_the_ending": 1, "outer_planes_before_relaxing": "Ir₂, ZrIr at 1.4 Å, Ir₂ at 2.8 Å", "on_the_relaxed_bare_face": "each element's outermost atom lies at a depth of 0.0 Å for Ir and 1.3 Å for Zr", "note": "The lattice lengths are the unstrained crystal's, and the bare levels the strained film's.", "bare_work_function_eV": 4.77}, "fit": "3 cells of ZrIr₃(110) on 2 of RuSi(110), with [1-11] along [1-10], in 62.5 Å² and 172 atoms; the film is strained by −2.6% and −2.6% in the plane and +1.8% along its normal", "values": {"electron_barrier_eV": 0.42, "hole_barrier_eV": 0.28, "work_of_separation_J_per_m2": 5.19, "shortest_distance_across_A": 2.38, "interface_dipole_eV": -0.44}, "standard_errors": {}, "definitions": {"electron_barrier_eV": "The substrate's conduction edge less the Fermi level.", "hole_barrier_eV": "The Fermi level less the substrate's valence edge.", "work_of_separation_J_per_m2": "The energy to part the interface into two relaxed slabs, with the film still strained.", "shortest_distance_across_A": "The shortest distance between an atom of the substrate and one of the film.", "interface_dipole_eV": "How far joining raises the film's levels against the substrate's, from where a common vacuum level puts them."}, "search": ["the learned potential PET-MAD, with D3's dispersion, relaxed 32 placings of 2 pairs of endings, and has a work of separation of 5.48 J/m² for this one", "RuSi ends, before relaxing and in one cell of its face, in Si, RuSi at 0.6 Å, Ru₂ at 1.4 Å, RuSi at 2.2 Å", "ZrIr₃ ends, before relaxing and in one cell of its face, in Ir₂, ZrIr at 1.4 Å, Ir₂ at 2.8 Å"], "other_endings": ["in the same DFT with ZrIr₃ ending in ZrIr, Ir₂ at 1.4 Å, ZrIr at 2.8 Å, which ranks 0.86 J/m² behind: electron barrier 0.42 eV, hole barrier 0.27 eV, dipole −1.31 eV and work of separation 4.34 J/m², with a bare work function of 3.91 eV for ZrIr₃ and Ir–Si nearest across (its joined cell's furthest atom, of Si, moved 2.33 Å; less sure, for states deep in a bare slab's gap, a rearranged joined cell and the start of a reaction or of mixing)"], "bonding": "shortest distance across 2.38 Å (Ir–Si, the film's atom first); contacts within 1.17 times their covalent radii and 0.7 Å of both atoms' shortest: Ir–Si 25.6 per nm² at 2.38–2.90 Å, Ir–Ru 24.0 per nm² at 2.56–2.98 Å, Zr–Si 3.2 per nm² at 2.68–2.97 Å, Zr–Ru 1.6 per nm² at 3.05 Å", "structure": {"cell_A": [[0.0, 6.648, 0.0], [-9.402, 0.0, 0.0], [0.0, 0.0, 50.4]], "symbols": "Si Ru Si Ru Ru Ru Si Si Si Ru Si Ru Ru Ru Si Si Si Ru Si Ru Ru Ru Si Si Si Ru Si Ru Ru Ru Si Si Si Ru Si Ru Ru Ru Si Si Si Ru Si Ru Ru Ru Si Si Si Ru Si Ru Ru Ru Si Si Si Ru Si Ru Ru Ru Si Si Si Ru Si Ru Ru Ru Si Si Si Ru Si Ru Ru Ru Si Si Si Ru Si Ru Ru Ru Si Si Si Ru Si Ru Ru Ru Si Si Si Ru Si Ru Ru Ru Si Si Si Ru Si Ru Ru Ru Si Si Zr Ir Ir Ir Zr Ir Ir Ir Zr Ir Ir Ir Zr Ir Ir Ir Zr Ir Ir Ir Zr Ir Ir Ir Zr Ir Ir Ir Zr Ir Ir Ir Zr Ir Ir Ir Zr Ir Ir Ir Zr Ir Ir Ir Zr Ir Ir Ir Zr Ir Ir Ir Zr Ir Ir Ir Zr Ir Ir Ir", "substrate_atoms": 112, "positions_from_the_learned_potential_A": [[-1.86, 3.23, 7.02], [-4.18, 2.63, 7.54], [-2.81, 0.64, 7.69], [-0.48, 0.1, 8.29], [-2.8, 5.0, 8.41], [-1.78, 2.42, 9.23], [-0.39, 4.45, 8.95], [-4.26, 1.73, 9.75], [-1.91, 6.61, 10.2], [-4.16, 5.86, 10.8], [-2.75, 3.95, 10.79], [-0.56, 3.34, 11.61], [-2.9, 1.66, 11.68], [-1.79, 5.78, 12.46], [-0.41, 1.08, 12.46], [-4.29, 4.99, 13.04], [-1.94, 3.32, 13.53], [-4.14, 2.53, 14.12], [-2.76, 0.58, 14.12], [-0.56, 0.0, 14.92], [-2.92, 4.99, 14.98], [-1.79, 2.46, 15.78], [-0.41, 4.4, 15.78], [-4.29, 1.66, 16.36], [-1.94, 0.0, 16.86], [-4.14, 5.85, 17.44], [-2.76, 3.91, 17.44], [-0.56, 3.32, 18.24], [-2.92, 1.66, 18.31], [-1.79, 5.78, 19.1], [-0.41, 1.08, 19.1], [-4.29, 4.99, 19.69], [-1.94, 3.32, 20.18], [-4.14, 2.53, 20.77], [-2.76, 0.58, 20.77], [-0.56, 0.0, 21.57], [-2.92, 4.99, 21.63], [-1.79, 2.46, 22.43], [-0.41, 4.4, 22.43], [-4.29, 1.66, 23.01], [-1.94, 0.0, 23.51], [-4.14, 5.85, 24.09], [-2.76, 3.91, 24.09], [-0.55, 3.29, 24.92], [-2.91, 1.67, 24.99], [-1.8, 5.76, 25.69], [-0.4, 1.06, 25.78], [-4.33, 4.97, 26.34], [-1.94, 3.29, 26.81], [-4.2, 2.57, 27.56], [-2.8, 0.62, 27.29], [-0.53, 6.62, 28.04], [-2.9, 4.99, 28.17], [-1.85, 2.38, 29.04], [-0.4, 4.48, 29.41], [-3.3, 0.34, 29.71], [-6.56, 3.23, 7.02], [-8.88, 2.63, 7.54], [-7.51, 0.64, 7.69], [-5.18, 0.1, 8.29], [-7.5, 5.0, 8.41], [-6.48, 2.42, 9.23], [-5.09, 4.45, 8.95], [-8.96, 1.73, 9.75], [-6.61, 6.61, 10.2], [-8.86, 5.86, 10.8], [-7.45, 3.95, 10.79], [-5.26, 3.34, 11.61], [-7.6, 1.66, 11.68], [-6.49, 5.78, 12.46], [-5.11, 1.08, 12.46], [-8.99, 4.99, 13.04], [-6.64, 3.32, 13.53], [-8.84, 2.53, 14.12], [-7.46, 0.58, 14.12], [-5.27, 0.0, 14.92], [-7.62, 4.99, 14.98], [-6.49, 2.46, 15.78], [-5.11, 4.4, 15.78], [-8.99, 1.66, 16.36], [-6.64, 0.0, 16.86], [-8.84, 5.85, 17.44], [-7.46, 3.91, 17.44], [-5.27, 3.32, 18.24], [-7.62, 1.66, 18.31], [-6.49, 5.78, 19.1], [-5.11, 1.08, 19.1], [-8.99, 4.99, 19.69], [-6.64, 3.32, 20.18], [-8.84, 2.53, 20.77], [-7.46, 0.58, 20.77], [-5.27, 0.0, 21.57], [-7.62, 4.99, 21.63], [-6.49, 2.46, 22.43], [-5.11, 4.4, 22.43], [-8.99, 1.66, 23.01], [-6.64, 0.0, 23.51], [-8.84, 5.85, 24.09], [-7.46, 3.91, 24.09], [-5.25, 3.3, 24.91], [-7.61, 1.67, 24.98], [-6.49, 5.76, 25.69], [-5.09, 1.06, 25.79], [-9.04, 4.95, 26.34], [-6.65, 3.26, 26.8], [-8.88, 2.54, 27.56], [-7.5, 0.6, 27.24], [-5.24, 0.01, 28.08], [-7.59, 4.96, 28.18], [-6.56, 2.35, 29.03], [-5.14, 4.47, 29.22], [-8.04, 0.31, 29.58], [-8.08, 0.21, 43.38], [-0.25, 4.64, 43.29], [-8.87, 2.42, 42.05], [-1.03, 0.21, 42.05], [-0.25, 4.64, 40.57], [-8.09, 0.21, 40.64], [-1.03, 0.22, 39.17], [-8.88, 2.42, 39.17], [-8.09, 0.21, 37.76], [-0.25, 4.64, 37.76], [-8.87, 2.43, 36.34], [-1.04, 0.21, 36.34], [-0.26, 4.65, 34.93], [-8.09, 0.21, 34.95], [-1.06, 0.21, 33.52], [-8.88, 2.45, 33.52], [-8.1, 0.23, 32.26], [-0.24, 4.63, 32.03], [-8.84, 2.47, 30.45], [-0.99, 0.18, 30.65], [-1.82, 2.43, 43.38], [-3.39, 0.21, 43.29], [-2.6, 4.64, 42.05], [-4.17, 2.43, 42.05], [-3.39, 0.21, 40.57], [-1.82, 2.43, 40.64], [-4.16, 2.44, 39.17], [-2.61, 4.64, 39.17], [-1.82, 2.43, 37.76], [-3.39, 0.21, 37.76], [-2.6, 4.65, 36.34], [-4.17, 2.43, 36.34], [-3.39, 0.21, 34.96], [-1.82, 2.43, 34.91], [-4.16, 2.41, 33.5], [-2.59, 4.64, 33.51], [-1.81, 2.41, 32.06], [-3.39, 0.21, 32.08], [-2.58, 4.64, 30.72], [-4.26, 2.48, 30.42], [-4.95, 4.64, 43.38], [-6.52, 2.43, 43.29], [-5.74, 0.21, 42.05], [-7.3, 4.65, 42.05], [-6.52, 2.43, 40.57], [-4.95, 4.64, 40.64], [-7.3, 4.65, 39.17], [-5.74, 0.2, 39.17], [-4.95, 4.64, 37.76], [-6.52, 2.43, 37.76], [-5.74, 0.21, 36.34], [-7.3, 4.64, 36.34], [-6.51, 2.43, 34.91], [-4.95, 4.64, 34.93], [-7.3, 4.63, 33.53], [-5.72, 0.21, 33.51], [-4.95, 4.62, 32.15], [-6.53, 2.43, 32.0], [-5.76, 0.27, 30.69], [-7.29, 4.61, 30.73]], "relaxed_positions_A": [[-1.86, 3.23, 7.02], [-4.18, 2.63, 7.54], [-2.81, 0.64, 7.69], [-0.48, 0.1, 8.29], [-2.8, 5.0, 8.41], [-1.78, 2.42, 9.23], [-0.39, 4.45, 8.95], [-4.26, 1.73, 9.75], [-1.91, 6.61, 10.2], [-4.16, 5.86, 10.8], [-2.75, 3.95, 10.79], [-0.56, 3.34, 11.61], [-2.9, 1.66, 11.68], [-1.79, 5.78, 12.46], [-0.41, 1.08, 12.46], [-4.29, 4.99, 13.04], [-1.94, 3.32, 13.53], [-4.14, 2.53, 14.12], [-2.76, 0.58, 14.12], [-0.56, 0.0, 14.92], [-2.92, 4.99, 14.98], [-1.79, 2.46, 15.78], [-0.41, 4.4, 15.78], [-4.29, 1.66, 16.36], [-1.94, 0.0, 16.86], [-4.14, 5.85, 17.44], [-2.76, 3.91, 17.44], [-0.56, 3.32, 18.24], [-2.92, 1.66, 18.31], [-1.79, 5.78, 19.1], [-0.41, 1.08, 19.1], [-4.29, 4.99, 19.69], [-1.94, 3.32, 20.18], [-4.14, 2.53, 20.77], [-2.76, 0.58, 20.77], [-0.56, 0.0, 21.57], [-2.92, 4.99, 21.63], [-1.79, 2.46, 22.43], [-0.41, 4.4, 22.43], [-4.29, 1.66, 23.01], [-1.94, 0.0, 23.51], [-4.14, 5.85, 24.09], [-2.76, 3.91, 24.09], [-0.55, 3.29, 24.91], [-2.91, 1.67, 24.98], [-1.8, 5.76, 25.68], [-0.39, 1.04, 25.81], [-4.3, 4.99, 26.34], [-1.93, 3.28, 26.82], [-4.21, 2.54, 27.53], [-2.81, 0.57, 27.31], [-0.54, 6.61, 28.07], [-2.88, 4.96, 28.2], [-1.85, 2.34, 29.03], [-0.45, 4.47, 29.38], [-3.3, 0.37, 29.73], [-6.56, 3.23, 7.02], [-8.88, 2.63, 7.54], [-7.51, 0.64, 7.69], [-5.18, 0.1, 8.29], [-7.5, 5.0, 8.41], [-6.48, 2.42, 9.23], [-5.09, 4.45, 8.95], [-8.96, 1.73, 9.75], [-6.61, 6.61, 10.2], [-8.86, 5.86, 10.8], [-7.45, 3.95, 10.79], [-5.26, 3.34, 11.61], [-7.6, 1.66, 11.68], [-6.49, 5.78, 12.46], [-5.11, 1.08, 12.46], [-8.99, 4.99, 13.04], [-6.64, 3.32, 13.53], [-8.84, 2.53, 14.12], [-7.46, 0.58, 14.12], [-5.27, 0.0, 14.92], [-7.62, 4.99, 14.98], [-6.49, 2.46, 15.78], [-5.11, 4.4, 15.78], [-8.99, 1.66, 16.36], [-6.64, 0.0, 16.86], [-8.84, 5.85, 17.44], [-7.46, 3.91, 17.44], [-5.27, 3.32, 18.24], [-7.62, 1.66, 18.31], [-6.49, 5.78, 19.1], [-5.11, 1.08, 19.1], [-8.99, 4.99, 19.69], [-6.64, 3.32, 20.18], [-8.84, 2.53, 20.77], [-7.46, 0.58, 20.77], [-5.27, 0.0, 21.57], [-7.62, 4.99, 21.63], [-6.49, 2.46, 22.43], [-5.11, 4.4, 22.43], [-8.99, 1.66, 23.01], [-6.64, 0.0, 23.51], [-8.84, 5.85, 24.09], [-7.46, 3.91, 24.09], [-5.26, 3.3, 24.91], [-7.61, 1.66, 24.97], [-6.49, 5.76, 25.69], [-5.09, 1.05, 25.8], [-9.02, 4.97, 26.35], [-6.62, 3.29, 26.83], [-8.85, 2.52, 27.53], [-7.5, 0.56, 27.27], [-5.23, -0.02, 28.1], [-7.59, 4.96, 28.21], [-6.57, 2.31, 29.08], [-5.12, 4.46, 29.21], [-8.07, 0.35, 29.6], [-8.08, 0.24, 43.41], [-0.25, 4.67, 43.32], [-8.86, 2.45, 42.08], [-1.03, 0.24, 42.08], [-0.24, 4.67, 40.6], [-8.08, 0.24, 40.67], [-1.02, 0.25, 39.19], [-8.87, 2.45, 39.2], [-8.08, 0.24, 37.79], [-0.25, 4.67, 37.79], [-8.86, 2.46, 36.37], [-1.03, 0.24, 36.37], [-0.25, 4.67, 34.95], [-8.08, 0.24, 34.97], [-1.04, 0.25, 33.55], [-8.87, 2.48, 33.52], [-8.08, 0.25, 32.28], [-0.24, 4.66, 32.04], [-8.86, 2.53, 30.43], [-0.97, 0.24, 30.69], [-1.81, 2.46, 43.41], [-3.38, 0.24, 43.32], [-2.6, 4.67, 42.08], [-4.16, 2.46, 42.08], [-3.38, 0.24, 40.6], [-1.81, 2.46, 40.67], [-4.16, 2.46, 39.19], [-2.6, 4.67, 39.2], [-1.81, 2.46, 37.79], [-3.38, 0.24, 37.79], [-2.6, 4.67, 36.37], [-4.16, 2.46, 36.37], [-3.38, 0.24, 34.98], [-1.82, 2.46, 34.93], [-4.16, 2.44, 33.51], [-2.59, 4.67, 33.54], [-1.81, 2.45, 32.08], [-3.38, 0.24, 32.11], [-2.57, 4.69, 30.73], [-4.25, 2.53, 30.41], [-4.94, 4.67, 43.41], [-6.51, 2.45, 43.32], [-5.73, 0.24, 42.08], [-7.29, 4.67, 42.08], [-6.51, 2.46, 40.6], [-4.95, 4.67, 40.67], [-7.29, 4.68, 39.19], [-5.73, 0.23, 39.2], [-4.95, 4.67, 37.79], [-6.52, 2.46, 37.79], [-5.73, 0.24, 36.37], [-7.3, 4.67, 36.37], [-6.51, 2.46, 34.94], [-4.94, 4.68, 34.95], [-7.29, 4.66, 33.54], [-5.71, 0.25, 33.53], [-4.95, 4.65, 32.16], [-6.54, 2.47, 31.94], [-5.72, 0.31, 30.72], [-7.31, 4.67, 30.74]], "largest_force_eV_per_A": 0.076}, "notes_on_the_results": {"warnings": ["Alone, the slab of RuSi has states deep in its gap, as a face that isn't fully reconstructed does. Its bare levels, the dipole and the work may therefore be far from a real surface's, and so may the line-up where the crystals hardly bond.", "The joined cell has rearranged, moving an atom of Si in RuSi by 1.6 Å, and another search could end elsewhere."]}, "run_times": ["structure search with the learned potential PET-MAD and D3 (172 atoms): 439 s on 16 vCPUs (AMD EPYC).", "r²SCAN+rVV10 potentials and edges of a bulk crystal in our DFT code (8 atoms): 6 s on 16 vCPUs (AMD EPYC).", "HSE06 band edges of a bulk crystal in our DFT code (8 atoms): 9 s on 16 vCPUs (AMD EPYC).", "r²SCAN+rVV10 relaxation of a slab in our DFT code, 5 runs (60 to 172 atoms): 104 to 1,612 s each on 16 vCPUs (Intel Xeon).", "r²SCAN+rVV10 single point of a slab in our DFT code, 2 runs (172 atoms): 571 to 583 s each on 60 vCPUs (AMD EPYC, Intel Xeon).", "r²SCAN+rVV10 single point of a slab in our DFT code, 3 runs (60 to 112 atoms): 102 to 329 s each on 16 vCPUs (Intel Xeon)."]}